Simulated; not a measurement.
{"formula": "Zr2IrP", "space_group": "P2_1/m", "property": "orbital make-up of the electronic states", "method": {"name": "r²SCAN, with Löwdin's projections of the states", "program": "our DFT code", "known_error": "In our tests on 61 crystals, our DFT code and VASP agreed within 0.05 eV on a centre and 1 point on a share nine times in ten, but another choice of orbitals often changes a share by 10 to 60% of itself, and typically moves a centre by 0.1 eV, or by 0.3 for an early metal's d and 0.7 for a metal's p."}, "notes": ["Our DFT code projects the states on free atoms' orbitals, made orthogonal by Löwdin's method, and our own script averages over energy, so counts and shares are approximate.", "A shell's centre is the mean energy of the middle 80% of its filled states, over all its element's atoms, and its marks are the means around their 10% and 90% points. Its count includes its share of the bonds, so a formally empty shell has one too.", "Energies are from the Fermi level, and states are counted down to −12 eV, or −17 for Zr 4d and P 3p. A shell may have gaps between its marks, so its centre is a mean and needn't be a level. Weight in a distant band can pull a mark far out, and the centre too.", "Densities of states are of both spins, and are converged to about 5%, except beside narrow peaks and in dips. Those at the Fermi level are averaged over about 0.1 eV, so beside a steep edge they take in its tail.", "The rest of the states lies in shells that aren't named, such as most elements' outer s, or in no orbital, as between the atoms. Most metals' empty p shells aren't projected on, so their neighbours' counts and shares take in part of that weight.", "These states are calculated without spin–orbit coupling, which would split Ir 5d."], "values": {"filled_shells": {"Zr 4d": {"electrons_per_atom": 3.0, "centre_eV": -2.49, "lower_mark_eV": -6.0, "upper_mark_eV": -0.3}, "Ir 5d": {"electrons_per_atom": 7.9, "centre_eV": -3.27, "lower_mark_eV": -5.1, "upper_mark_eV": -1.4}, "P 3p": {"electrons_per_atom": 3.8, "centre_eV": -4.23, "lower_mark_eV": -6.2, "upper_mark_eV": -1.2}}, "states_at_the_fermi_level_per_eV_per_atom": 0.6, "mean_states_per_eV_per_atom_in_ranges_from_the_fermi_level": {"−1.5 to 0 eV": 0.66, "−0.3 to 0 eV": 0.77, "0 to 0.3 eV": 0.5, "0 to 1.5 eV": 0.52}, "shares_at_the_fermi_level_percent": {"Zr 4d": 66, "Ir 5d": 14, "P 3p": 6, "the rest": 14}, "states_at_the_fermi_level_per_eV_per_atom_of_its_element": {"Zr 4d": 0.8, "Ir 5d": 0.33, "P 3p": 0.14}}, "structure": {"cell": {"a": 5.322, "b": 3.815, "c": 7.6, "beta": 109.48}, "sites": [["Zr", "2e", 0.2076, 0.25, 0.4222], ["Zr", "2e", 0.7265, 0.25, 0.9336], ["Ir", "2e", 0.1334, 0.25, 0.7911], ["P", "2e", 0.6242, 0.25, 0.2954]], "relaxed_in": "r²SCAN", "starting_structure": "a guess, made by putting other elements into another crystal's structure, and relaxing or resizing it with learned potentials"}, "ground_state": {"method": "r²SCAN", "program": "our DFT code", "energy_above_hull_meV_per_atom": 67, "magnetic_order": "none"}, "notes_on_the_results": {"notes": ["Within 1.5 eV of the Fermi level the density of states, per eV and atom and averaged over about 0.1 eV, is highest (0.84) at +1.35 eV. Within 1.5 eV of the Fermi level it is lowest (0.25) at +0.90 eV."]}, "run_times": {"this_property": ["Our DFT code, r²SCAN single point with density of states (8 atoms, 315 k-points, 1,989-point k-mesh for the density of states): 22 s on 16 vCPUs (AMD EPYC)."]}}